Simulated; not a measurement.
{"formula": "FrKHfO3", "space_group": "Cmcm", "property": "Bader charges", "method": {"name": "r²SCAN, with Bader's analysis of the density", "program": "our DFT code", "known_error": "In our tests on over 100 crystals, our DFT code's and VASP's mean charges of an element differed by 0.01 e in the median, and by about 0.3 e at most, in perchlorates, where our DFT code's match a calculation with all the electrons."}, "notes": ["A Bader charge is not an oxidation state: in a salt it's usually smaller, and in an alloy it also counts how the atoms share the space.", "Our own script averages the atoms' charges, and gives any maximum of the density on a bond between two like atoms of a non-metal or metalloid to those atoms.", "The values leave out spin–orbit coupling.", "The remaining notes are on the crystal's structure and ground state.", "Nearly all the compounds of Fr from which the hull is built are copies of like elements' compounds, so a missing competing phase is likelier than usual.", "The gap in r²SCAN is typically 20 to 30% too narrow, by our tests."], "structure": {"cell": {"a": 6.527, "b": 12.503, "c": 5.966}, "sites": [["Fr", "4c", 0, 0.2377, 0.25], ["K", "4c", 0, 0.9182, 0.25], ["Hf", "4c", 0, 0.5488, 0.25], ["O", "4c", 0, 0.7015, 0.25], ["O", "8e", 0.298, 0, 0]], "relaxed_in": "r²SCAN", "starting_structure": "a guess, made by putting other elements into another crystal's structure, with its cell estimated from like compounds, by learned potentials and a fit to DFT's volumes"}, "values": {"mean_charges_e": {"Fr": 0.84, "K": 0.83, "Hf": 2.54, "O": -1.4}, "mean_basin_volumes_Å3": {"Fr": 38.8, "K": 18.5, "Hf": 11.5, "O": 17.6}}, "ground_state": {"method": "r²SCAN", "program": "our DFT code", "energy_above_hull_meV_per_atom": 0, "magnetic_order": "none"}, "notes_on_the_results": {"notes": ["The remaining notes are on the crystal's structure and ground state.", "The crystal's relaxation began in space group C2/c with 12 atoms in the primitive cell, and ended within 0.03 Å of the higher symmetry of space group Cmcm."]}, "run_times": {"this_property": ["Our DFT code, r²SCAN single point with Bader charges (12 atoms, 160 k-points): 62 s on 4 vCPUs (Intel Xeon)."]}}